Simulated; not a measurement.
{"material": "Pnma NiGe(001) on I4₁/a CaZnF₄(001)", "family": "metals on semiconductors and insulators", "design": {"substrate": "CaZnF4", "film": "NiGe", "fit": 1}, "method": "One abrupt interface between two stoichiometric slabs in vacuum, at 0 K, with the film strained to the substrate. Indices are on the axes of each space group's standard setting. Each crystal was relaxed beforehand in r²SCAN+rVV10 in VASP. The learned potential PET-MAD ranked its faces and endings, and with D3 chose the arrangement, and but for magnetic metals and some other magnets set the film's thinning and inner displacements and each slab's far face, which DFT holds as they are. r²SCAN+rVV10 in our DFT code (PAW, 480 eV, dipole correction) relaxed up to 6 Å on each side of the interface, and the same atoms of each slab alone, for up to three pairs of endings. The values are those of the pair with the highest work of separation less the cost of its two cuts, which is the potential's less what the bare slabs gain in DFT. Band edges are those of the unstrained bulk crystals in HSE06, plus any spin–orbit shift from r²SCAN in VASP, lined up by the atoms' potentials in each slab's middle, and followed to the interface along any field there.", "check_against_measurements": {"summary": "The barriers were compared with published measurements on 249 pairs, whatever face was measured and with a pair's two barriers related by its measured gap, and were 0.45 eV off for electrons and 0.53 for holes (root mean square), with the largest misses on wide gaps. Their differences between two substrates under one metal beat predicting none, though for electrons only narrowly without the gaps of over 5 eV, but those between two metals on one substrate didn't: they were 0.44 eV off against 0.38, though 70% of those measured at 0.2 eV or more had the right sign. The works were compared with those of 62 pairs, mostly from liquid drops on ceramics or glass and then raised by 28% (the median by which the solid metals' calculated surface energies exceed their liquids' measured surface tensions), and were 0.76 J/m² too high on average, most of all on nitrides, SiC and diamond, and their differences were worse than predicting none (1.04 against 0.54 J/m²). The dipole is unchecked. Where two metals' barriers were calculated to differ by 0.65 eV or more, the measured difference was typically a third of that, so a ranking of metals is the calculation's, and may not hold in real contacts. The 25 electron barriers that were calculated at 0.6 eV or less, with 1.5 eV or more for holes, were 0.5 eV too low on average. About a fifth of the library was added after this comparison: most of its magnets, ordered alloys and semimetals, every crystal of over 24 atoms, and those with Pr, Nd or a noble gas. Eleven electron barriers with those metals, seven of them Cr's, were then 0.77 eV off, or 0.43 without Cr on BN, which was 2.2 eV too low. Three more were stopped unfinished.", "properties": {"electron barrier": {"bar": "missed, with an error in a change of substrate of 0.63 eV, against a bar of 0.40 and 1.31 for predicting no change", "least_change_taken_as_resolved": "0.65 eV"}, "hole barrier": {"bar": "missed, with an error in a change of substrate of 0.80 eV, against a bar of 0.40 and 1.71 for predicting no change", "least_change_taken_as_resolved": "0.8 eV"}}, "failed": {"a barrier's change between two metals on one substrate": "an error of 0.44 eV, against a bar of 0.40 and 0.38 for predicting no change", "work of separation": "an error in a change of 1.04 J/m², against a bar of 0.45 and 0.54 for predicting no change"}}, "known_limit": "Against measurements of liquid metals on crystals with a gap, this method's works of separation did worse than predicting no change. They are those of ideal, clean faces, and can be many times the measured ones, above all on diamond, SiC and nitrides. Our DFT code often warns that a k-mesh, which is shifted off Γ, lacks the crystal's symmetry. For 107 bulk crystals with that warning, the HSE06 gaps were within 0.1 eV of VASP's. Its effect on the slabs is untested.", "warnings": ["Nothing tests how far the two crystals would react in time, or whether this interface could be grown. Other faces, endings or oxygen contents can give very different values."], "caution": "Some of these results are doubtful; see the notes after them.", "substrate": {"formula": "CaZnF4", "space_group": "I4_1/a", "lattice_lengths_A": [5.239, 5.239, 10.921], "face": "(001)", "cells_in_the_ending": 1, "outer_planes_before_relaxing": "F₂, CaZn at 1.0 Å, F₂ at 2.0 Å, F₂ at 2.7 Å", "on_the_relaxed_bare_face": "each element's outermost atom lies at a depth of 0.0 Å for F, 0.8 Å for Zn and 1.0 Å for Ca", "hse06_gap_eV": 7.82, "r2scan_rvv10_gap_without_spin_orbit_coupling_eV": 6.02, "spin_orbit_coupling_included": true, "bare_ionisation_energy_eV": 10.4, "bare_electron_affinity_eV": 2.58}, "film": {"formula": "NiGe", "space_group": "Pnma", "lattice_lengths_A": [5.315, 3.426, 5.777], "face": "(001)", "cells_in_the_ending": 1, "outer_planes_before_relaxing": "Ge, Ni at 0.6 Å, Ni at 1.3 Å, Ge at 1.9 Å", "on_the_relaxed_bare_face": "each element's outermost atom lies at a depth of 0.0 Å for Ge and 0.6 Å for Ni", "note": "The lattice lengths are the unstrained crystal's, and the bare levels the strained film's.", "bare_work_function_eV": 4.56}, "fit": "3 cells of NiGe(001) on 2 of CaZnF₄(001), with [100] along [100], in 54.9 Å² and 132 atoms; the film is strained by +2.0% and −1.4% in the plane and −0.2% along its normal", "values": {"electron_barrier_eV": 1.61, "hole_barrier_eV": 6.21, "work_of_separation_J_per_m2": 0.59, "shortest_distance_across_A": 1.88, "interface_dipole_eV": 0.37}, "standard_errors": {}, "definitions": {"electron_barrier_eV": "The substrate's conduction edge less the Fermi level.", "hole_barrier_eV": "The Fermi level less the substrate's valence edge.", "work_of_separation_J_per_m2": "The energy to part the interface into two relaxed slabs, with the film still strained.", "shortest_distance_across_A": "The shortest distance between an atom of the substrate and one of the film.", "interface_dipole_eV": "How far joining raises the film's levels against the substrate's, from where a common vacuum level puts them."}, "search": ["the learned potential PET-MAD, with D3's dispersion, relaxed 32 placings, and has a work of separation of 0.72 J/m² for this one", "CaZnF₄ ends, before relaxing and in one cell of its face, in F₂, CaZn at 1.0 Å, F₂ at 2.0 Å, F₂ at 2.7 Å", "NiGe ends, before relaxing and in one cell of its face, in Ge, Ni at 0.6 Å, Ni at 1.3 Å, Ge at 1.9 Å"], "other_endings": [], "bonding": "shortest distance across 1.88 Å (Ge–F, the film's atom first); contacts within 1.17 times their covalent radii and 0.7 Å of both atoms' shortest: Ge–F 3.6 per nm² at 1.88–2.06 Å, Ge–Zn 1.8 per nm² at 2.41 Å", "structure": {"cell_A": [[5.239, 0.0, 0.0], [0.0, 10.479, 0.0], [0.0, 0.0, 44.8]], "symbols": "F F Ca Zn F F F F Ca Zn F F F F Ca Zn F F F F Ca Zn F F F F Ca Zn F F F F Ca Zn F F F F Ca Zn F F F F Ca Zn F F F F Ca Zn F F F F Ca Zn F F F F Ca Zn F F F F Ca Zn F F F F Ca Zn F F F F Ca Zn F F Ge Ni Ni Ge Ge Ni Ni Ge Ge Ni Ni Ge Ge Ni Ni Ge Ge Ni Ni Ge Ge Ni Ni Ge Ge Ni Ni Ge Ge Ni Ni Ge Ge Ni Ni Ge Ge Ni Ni Ge Ge Ni Ni Ge Ge Ni Ni Ge", "substrate_atoms": 84, "positions_from_the_learned_potential_A": [[4.13, 3.94, 7.21], [1.11, 1.3, 7.21], [2.62, 2.62, 8.22], [5.24, 0.0, 8.02], [3.88, 0.94, 9.06], [1.35, 4.3, 9.06], [1.39, 1.71, 9.97], [3.85, 3.54, 9.97], [2.62, 0.0, 10.88], [5.24, 2.62, 10.93], [0.95, 4.0, 11.88], [4.29, 1.24, 11.88], [1.66, 1.27, 12.65], [3.57, 3.97, 12.65], [0.0, 0.0, 13.65], [2.62, 2.62, 13.65], [1.27, 3.57, 14.64], [3.97, 1.66, 14.64], [3.97, 4.28, 15.38], [1.27, 0.95, 15.38], [0.0, 2.62, 16.38], [2.62, 0.0, 16.38], [3.57, 1.35, 17.38], [1.66, 3.89, 17.38], [4.28, 3.89, 18.11], [0.95, 1.35, 18.11], [2.62, 2.62, 19.11], [0.0, 0.0, 19.11], [3.89, 0.95, 20.11], [1.35, 4.28, 20.11], [1.31, 1.65, 20.84], [3.89, 3.56, 20.98], [2.5, 10.46, 21.83], [0.07, 2.64, 21.89], [1.12, 3.97, 22.89], [3.98, 1.48, 22.89], [1.34, 1.41, 23.48], [3.71, 4.12, 23.87], [4.96, 0.04, 24.44], [2.66, 2.56, 24.29], [1.38, 3.59, 25.53], [3.79, 1.64, 25.61], [4.13, 9.18, 7.21], [1.11, 6.54, 7.21], [2.62, 7.86, 8.22], [5.24, 5.24, 8.02], [3.88, 6.18, 9.06], [1.35, 9.54, 9.06], [1.39, 6.95, 9.97], [3.85, 8.78, 9.97], [2.62, 5.24, 10.88], [5.24, 7.86, 10.93], [0.95, 9.24, 11.88], [4.29, 6.48, 11.88], [1.66, 6.51, 12.65], [3.57, 9.21, 12.65], [0.0, 5.24, 13.65], [2.62, 7.86, 13.65], [1.27, 8.81, 14.64], [3.97, 6.9, 14.64], [3.97, 9.52, 15.38], [1.27, 6.19, 15.38], [0.0, 7.86, 16.38], [2.62, 5.24, 16.38], [3.57, 6.59, 17.38], [1.66, 9.13, 17.38], [4.28, 9.13, 18.11], [0.95, 6.59, 18.11], [2.62, 7.86, 19.11], [0.0, 5.24, 19.11], [3.89, 6.19, 20.11], [1.35, 9.52, 20.11], [1.46, 6.93, 20.91], [3.79, 8.81, 20.93], [2.72, 5.29, 21.87], [0.01, 7.87, 21.69], [0.64, 9.37, 22.74], [4.61, 6.34, 22.66], [2.08, 6.5, 23.8], [3.17, 9.32, 23.84], [0.23, 5.42, 24.52], [2.88, 7.81, 25.07], [1.45, 10.47, 25.76], [4.82, 7.49, 25.13], [5.19, 5.35, 37.59], [3.72, 7.1, 37.05], [1.03, 7.1, 36.5], [2.57, 5.35, 36.0], [4.64, 7.1, 34.84], [0.96, 5.35, 34.29], [3.55, 5.36, 33.66], [1.98, 7.1, 33.04], [5.2, 5.35, 32.02], [3.63, 7.08, 31.39], [0.96, 7.1, 30.79], [2.51, 5.37, 30.19], [4.55, 7.09, 29.06], [0.92, 5.48, 28.46], [3.44, 5.33, 27.99], [2.05, 7.17, 27.27], [5.19, 8.84, 37.59], [3.72, 0.11, 37.05], [1.03, 0.12, 36.5], [2.57, 8.85, 36.0], [4.64, 0.12, 34.84], [0.96, 8.85, 34.29], [3.55, 8.85, 33.66], [1.98, 0.12, 33.04], [5.19, 8.85, 32.02], [3.64, 0.11, 31.38], [1.0, 0.13, 30.8], [2.55, 8.83, 30.25], [4.67, 0.12, 29.05], [0.92, 8.74, 28.63], [3.47, 8.89, 28.03], [1.93, 0.07, 27.55], [5.19, 1.86, 37.59], [3.72, 3.61, 37.05], [1.03, 3.61, 36.5], [2.57, 1.86, 36.0], [4.64, 3.61, 34.84], [0.96, 1.86, 34.29], [3.55, 1.86, 33.66], [1.98, 3.61, 33.04], [5.18, 1.87, 32.01], [3.63, 3.64, 31.37], [0.99, 3.61, 30.77], [2.6, 1.87, 30.2], [4.67, 3.63, 29.01], [0.93, 1.87, 28.61], [3.48, 1.85, 27.94], [1.94, 3.62, 27.47]], "relaxed_positions_A": [[4.13, 3.94, 7.21], [1.11, 1.3, 7.21], [2.62, 2.62, 8.22], [5.24, 0.0, 8.02], [3.88, 0.94, 9.06], [1.35, 4.3, 9.06], [1.39, 1.71, 9.97], [3.85, 3.54, 9.97], [2.62, 0.0, 10.88], [5.24, 2.62, 10.93], [0.95, 4.0, 11.88], [4.29, 1.24, 11.88], [1.66, 1.27, 12.65], [3.57, 3.97, 12.65], [0.0, 0.0, 13.65], [2.62, 2.62, 13.65], [1.27, 3.57, 14.64], [3.97, 1.66, 14.64], [3.97, 4.28, 15.38], [1.27, 0.95, 15.38], [0.0, 2.62, 16.38], [2.62, 0.0, 16.38], [3.57, 1.35, 17.38], [1.66, 3.89, 17.38], [4.28, 3.89, 18.11], [0.95, 1.35, 18.11], [2.62, 2.62, 19.11], [0.0, 0.0, 19.11], [3.89, 0.95, 20.11], [1.35, 4.28, 20.11], [1.29, 1.67, 20.81], [3.9, 3.54, 20.95], [2.51, 10.48, 21.83], [0.06, 2.63, 21.95], [1.06, 4.03, 22.85], [3.99, 1.45, 22.9], [1.33, 1.45, 23.45], [3.7, 4.11, 23.81], [4.98, -0.02, 24.5], [2.67, 2.55, 24.34], [1.39, 3.63, 25.46], [3.85, 1.65, 25.6], [4.13, 9.18, 7.21], [1.11, 6.54, 7.21], [2.62, 7.86, 8.22], [5.24, 5.24, 8.02], [3.88, 6.18, 9.06], [1.35, 9.54, 9.06], [1.39, 6.95, 9.97], [3.85, 8.78, 9.97], [2.62, 5.24, 10.88], [5.24, 7.86, 10.93], [0.95, 9.24, 11.88], [4.29, 6.48, 11.88], [1.66, 6.51, 12.65], [3.57, 9.21, 12.65], [0.0, 5.24, 13.65], [2.62, 7.86, 13.65], [1.27, 8.81, 14.64], [3.97, 6.9, 14.64], [3.97, 9.52, 15.38], [1.27, 6.19, 15.38], [0.0, 7.86, 16.38], [2.62, 5.24, 16.38], [3.57, 6.59, 17.38], [1.66, 9.13, 17.38], [4.28, 9.13, 18.11], [0.95, 6.59, 18.11], [2.62, 7.86, 19.11], [0.0, 5.24, 19.11], [3.89, 6.19, 20.11], [1.35, 9.52, 20.11], [1.42, 6.94, 20.87], [3.82, 8.81, 20.89], [2.71, 5.27, 21.86], [0.01, 7.88, 21.77], [0.64, 9.42, 22.71], [4.56, 6.34, 22.65], [2.02, 6.55, 23.67], [3.19, 9.33, 23.73], [0.21, 5.47, 24.53], [2.9, 7.81, 24.97], [1.59, 10.49, 25.67], [4.88, 7.65, 24.95], [5.19, 5.35, 37.53], [3.72, 7.1, 36.99], [1.04, 7.1, 36.45], [2.57, 5.35, 35.94], [4.64, 7.1, 34.78], [0.96, 5.35, 34.23], [3.56, 5.35, 33.61], [1.99, 7.1, 32.98], [5.21, 5.35, 31.97], [3.61, 7.08, 31.33], [0.94, 7.1, 30.73], [2.51, 5.37, 30.11], [4.48, 7.08, 29.0], [0.91, 5.59, 28.34], [3.45, 5.27, 27.94], [2.14, 7.18, 27.17], [5.19, 8.84, 37.53], [3.72, 0.11, 36.99], [1.04, 0.11, 36.45], [2.57, 8.85, 35.94], [4.64, 0.11, 34.78], [0.96, 8.85, 34.23], [3.56, 8.85, 33.61], [1.99, 0.11, 32.98], [5.19, 8.85, 31.96], [3.62, 0.12, 31.3], [1.0, 0.1, 30.72], [2.55, 8.82, 30.16], [4.69, 0.12, 28.94], [0.91, 8.67, 28.52], [3.47, 8.93, 27.97], [1.9, 0.07, 27.52], [5.19, 1.86, 37.53], [3.72, 3.6, 36.99], [1.04, 3.61, 36.45], [2.57, 1.86, 35.94], [4.64, 3.61, 34.78], [0.96, 1.86, 34.23], [3.56, 1.86, 33.61], [1.99, 3.61, 32.98], [5.21, 1.86, 31.95], [3.62, 3.63, 31.3], [1.0, 3.61, 30.71], [2.6, 1.87, 30.11], [4.7, 3.65, 28.93], [0.93, 1.87, 28.54], [3.48, 1.9, 27.88], [1.86, 3.65, 27.46]], "largest_force_eV_per_A": 0.058}, "notes_on_the_results": {"warnings": ["The joined cell has rearranged, moving an atom of F in CaZnF₄ by 1.7 Å, and another search could end elsewhere.", "The crystals have begun to react or mix, and the values include that. These atoms have lost at least half of their shortest bonds to their own crystal, and are bonded to the other: 1 F of CaZnF₄ (from Zn to Ge)."]}, "run_times": ["structure search with the learned potential PET-MAD and D3 (132 atoms): 234 s on 16 vCPUs (AMD EPYC).", "r²SCAN+rVV10 potentials and edges of a bulk crystal in our DFT code (12 atoms): 9 s on 16 vCPUs (AMD EPYC).", "HSE06 band edges of a bulk crystal in our DFT code (12 atoms): 11 s on 16 vCPUs (AMD EPYC).", "r²SCAN+rVV10 relaxation of a slab in our DFT code, 3 runs (48 to 132 atoms): 55 to 972 s each on 16 vCPUs (AMD EPYC).", "r²SCAN+rVV10 single point of a slab in our DFT code, 3 runs (48 to 132 atoms): 72 to 365 s each on 16 vCPUs (AMD EPYC)."]}